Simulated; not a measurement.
{"formula": "Fr5RbH6", "space_group": "C2/m", "property": "orbital make-up of the electronic states", "method": {"name": "r²SCAN+rVV10, with Löwdin's projections of the states", "program": "our DFT code", "known_error": "In our tests on 61 crystals, our DFT code and VASP agreed within 0.05 eV on a centre and 1 point on a share nine times in ten, but another choice of orbitals often changes a share by 10 to 60% of itself, and typically moves a centre by 0.1 eV, or by 0.3 for an early metal's d and 0.7 for a metal's p."}, "notes": ["Our DFT code projects the states on free atoms' orbitals, made orthogonal by Löwdin's method, and our own script averages over energy, so counts and shares are approximate.", "A shell's centre is the mean energy of the middle 80% of its filled states, over all its element's atoms, and its marks are the means around their 10% and 90% points. Its count includes its share of the bonds, so a formally empty shell has one too.", "Energies are from the valence-band top, and states are counted down to −12 eV, or −17 for Rb 4p. A shell may have gaps between its marks, so its centre is a mean and needn't be a level. Weight in a distant band can pull a mark far out, and the centre too.", "The shares of the highest filled and the lowest empty state are means over any states that are degenerate with them. Those within 0.3 eV can differ, since a flatter band nearby can outweigh that state.", "These states are calculated without spin–orbit coupling, which would split Rb 4p.", "The remaining notes are on the crystal's structure and ground state.", "Nearly all the compounds of Fr from which the hull is built are copies of like elements' compounds, so a missing competing phase is likelier than usual.", "The gap in r²SCAN+rVV10 is typically 20 to 30% too narrow, by our tests."], "caution": "Some of these results are doubtful; see the notes after them.", "structure": {"cell": {"a": 7.756, "b": 13.431, "c": 7.752, "beta": 109.52}, "sites": [["Fr", "2a", 0, 0, 0], ["Fr", "4g", 0, 0.3308, 0], ["Fr", "4h", 0, 0.1663, 0.5], ["Rb", "2d", 0, 0.5, 0.5], ["H", "4i", 0.2639, 0, 0.7453], ["H", "8j", 0.2389, 0.3412, 0.7409]], "relaxed_in": "r²SCAN+rVV10", "starting_structure": "a guess, made by putting other elements into another crystal's structure, with its cell estimated from like compounds, by learned potentials and a fit to DFT's volumes"}, "values": {"filled_shells": {"Rb 4p": {"electrons_per_atom": 6.0, "centre_eV": -10.93, "lower_mark_eV": -11.0, "upper_mark_eV": -10.9}, "H 1s": {"electrons_per_atom": 1.6, "centre_eV": -0.75, "lower_mark_eV": -1.8, "upper_mark_eV": -0.3}}, "shares_within_0.3_eV_of_the_valence_band_top_percent": {"H 1s": 87, "the rest": 13}, "shares_within_0.3_eV_of_the_conduction_band_bottom_percent": {"H 1s": 3, "the rest": 97}, "shares_of_the_highest_filled_state_percent": {"H 1s": 92, "the rest": 8}, "shares_of_the_lowest_empty_state_percent": {"the rest": 100}}, "ground_state": {"method": "r²SCAN+rVV10", "program": "our DFT code", "energy_above_hull_meV_per_atom": 5, "magnetic_order": "none"}, "notes_on_the_results": {"notes": ["The highest energy at which Rb 4p holds most of the states is −10.89 eV, and the next band begins 2.60 eV above that.", "The rest of the states lies in shells that aren't named, such as most elements' outer s, or in no orbital, as between the atoms. At the conduction-band bottom it is so large that the named shells are a poor description. Most metals' empty p shells aren't projected on, so their neighbours' counts and shares take in part of that weight."]}, "run_times": {"this_property": ["Our DFT code, r²SCAN+rVV10 single point with density of states (12 atoms, 4×4×4 k-mesh, 648-point k-mesh for the density of states): 53 s on 16 vCPUs (Intel Xeon)."]}}